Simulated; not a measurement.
{"title": "Ordered monolayers of R–SiMe₂(NMe₂) (R = 11-aminoundecyl) on α-quartz SiO₂(0001) with 9.7 geminal silanols per nm²", "method": "Plane-wave PAW DFT in VASP 6.6.1, at 0 K with no vibrations. rev-vdW-DF2 relaxed the structures, and r²SCAN+rVV10, optB88-vdW and BEEF-vdW are single points on those. The three vdW-DFs use VASP's recommended PAW datasets at 500 eV, and r²SCAN+rVV10 harder ones at 600 eV. The single points have real-space projectors, a dipole correction and on a metal a finer mesh of k-points than the relaxations. Smearing is Gaussian, of 0.15 eV on a metal and otherwise 0.03, and energies are extrapolated to none. At each density, rigid molecules with extended chains were packed from random starts, the learned potential PET-MAD-S with D3 relaxed and varied the best of those, and DFT relaxed the lowest few. The free molecule is the lowest of up to four conformers, with its chain extended.", "known_errors": "This kind of calculation missed our marks against measured monolayers, each of which was compared at its measured density, or else at the one with the lowest energy per molecule. For 33 layers the change of work function was off by 0.5 to 0.6 eV (69 to 87%, by the functional), mostly too negative, which is about as poor as guessing one value. Only 8 of those were measured from a clean face, and there rev-vdW-DF2 was off by 0.4 eV (56%). The tilts of 22 were off by 23° (109%), mostly too large. The thicknesses of 13 were off by 18%, and the densities of 18 by 19%, both mostly too small. The energies are unchecked. A second, harder search of 55 random layers found a packing over 0.1 eV lower for 3 of them, by up to 0.3 eV (16%). It moved their changes of work function, which depend strongly on the packing, by about 0.14 eV (12%) on average, and by up to 1.6 eV. Finer k-points moved 16 layers' energies by at most 0.02 eV (0.3% on average). The layer is a perfect crystal with at most three molecules in its cell, on a flat face. So small a cell can space the heads unevenly, which overstates a layer's crowding. A real layer has disordered chains, domains and pinholes, and may rebuild the face, as thiolates do on Cu, Ag and Au by binding adatoms. The search started from the stated form of the head, with acidic protons free to move, so another form may be lower. No barrier to forming the layer, or to its falling apart, was calculated. The energies leave out the entropy that a gas loses on binding, and any solvent, so they don't by themselves say which density forms. ", "face": {"name": "α-quartz SiO₂(0001) with 9.7 geminal silanols per nm²", "made": "The slab was cut from the bulk crystal, with five planes of Si. Its lowest layers are held at the bulk's places, and their cut bonds are capped with OH. Its top was annealed with the learned potential PET-MAD-S 1.6, and r²SCAN+rVV10 then chose among several forms. It keeps the lattice constants of r²SCAN+rVV10, and was relaxed again in each layer's own cell."}, "molecule": {"formula": "C₁₅H₃₆N₂Si", "smiles": "CN(C)[Si](C)(C)CCCCCCCCCCCN", "R": "11-aminoundecyl"}, "equation": "O–H* + R–SiMe₂(NMe₂) → O–SiMe₂R* + HNMe₂", "notation": "* marks what is on the face, and a negative energy is downhill from the clean face and the gas. A tilt is from the face's normal, and the thickness runs from the clean face's highest atom to each molecule's highest, both other than H, and is averaged over the cell's molecules. The change of work function is that of the vacuum level over the face, against that under the slab. It leaves out band bending.", "layers": [{"molecules_per_nm²": 3.25, "area_per_molecule_Å²": 30.8, "molecules_in_the_cell": 2, "k_points": "2×2", "energy_of_the_equation_per_molecule_eV": {"rev-vdW-DF2": -0.92, "r²SCAN+rVV10": -1.04, "optB88-vdW": -1.46, "BEEF-vdW": -0.5}, "energy_per_area_in_rev-vdW-DF2_eV_per_nm²": -3.0, "change_of_work_function_eV": {"rev-vdW-DF2": -0.93, "r²SCAN+rVV10": -0.93, "optB88-vdW": -0.93, "BEEF-vdW": -0.93}, "tilt_of_each_tail_degrees": [54, 53], "thickness_Å": 11.5, "gauche_bonds_within_the_cell's_tails": 1, "each_molecule's_bonds_to_the_face_Å": ["Si–O 1.70", "Si–O 1.69"], "packings_relaxed_with_the_potential": 80, "DFT's_other_packings_above_it_eV_per_molecule": [0.03, 0.09]}, {"molecules_per_nm²": 2.44, "area_per_molecule_Å²": 41.0, "molecules_in_the_cell": 2, "k_points": "2×2", "energy_of_the_equation_per_molecule_eV": {"rev-vdW-DF2": -1.18, "r²SCAN+rVV10": -1.23, "optB88-vdW": -1.69, "BEEF-vdW": -1.18}, "energy_per_area_in_rev-vdW-DF2_eV_per_nm²": -2.9, "change_of_work_function_eV": {"rev-vdW-DF2": -0.62, "r²SCAN+rVV10": -0.62, "optB88-vdW": -0.62, "BEEF-vdW": -0.61}, "tilt_of_each_tail_degrees": [60, 57], "thickness_Å": 10.2, "gauche_bonds_within_the_cell's_tails": 0, "each_molecule's_bonds_to_the_face_Å": ["Si–O 1.70", "Si–O 1.70"], "packings_relaxed_with_the_potential": 80, "DFT's_other_packings_above_it_eV_per_molecule": [0.02, 0.03]}, {"molecules_per_nm²": 1.95, "area_per_molecule_Å²": 51.3, "molecules_in_the_cell": 2, "k_points": "2×2", "energy_of_the_equation_per_molecule_eV": {"rev-vdW-DF2": -1.26, "r²SCAN+rVV10": -1.31, "optB88-vdW": -1.75, "BEEF-vdW": -1.23}, "energy_per_area_in_rev-vdW-DF2_eV_per_nm²": -2.5, "change_of_work_function_eV": {"rev-vdW-DF2": -0.86, "r²SCAN+rVV10": -0.86, "optB88-vdW": -0.86, "BEEF-vdW": -0.85}, "tilt_of_each_tail_degrees": [68, 68], "thickness_Å": 8.2, "gauche_bonds_within_the_cell's_tails": 0, "each_molecule's_bonds_to_the_face_Å": ["Si–O 1.71", "Si–O 1.70"], "packings_relaxed_with_the_potential": 80, "DFT's_other_packings_above_it_eV_per_molecule": [0.02, 0.03]}], "between_the_densities": {"molecules_per_nm²_with_the_lowest_energy_per_molecule": {"rev-vdW-DF2": 1.95, "r²SCAN+rVV10": 1.95, "optB88-vdW": 1.95, "BEEF-vdW": 1.95}, "one_density_is_within_0.05_eV_of_the_lowest_in_every_method": true, "energy_of_each_added_molecule_eV": {"from 1.95 to 2.44 per nm²": {"rev-vdW-DF2": -0.9, "r²SCAN+rVV10": -0.9, "optB88-vdW": -1.4, "BEEF-vdW": -1.0}, "from 2.44 to 3.25 per nm²": {"rev-vdW-DF2": -0.2, "r²SCAN+rVV10": -0.5, "optB88-vdW": -0.8, "BEEF-vdW": 1.5}}, "note": "An added molecule's energy is a small difference between two layers, which magnifies their errors several times."}, "structure_of_one_layer": {"molecules_per_nm²": 2.44, "cell_Å": [[1.84, -9.56, 0.0], [8.279, 1.593, 0.0], [0.0, 0.0, 48.0]], "atoms_Å": ["Si 5.03 -3.81 2.10 held", "O 6.00 -2.67 2.70 held", "O 4.65 -4.84 3.29 held", "Si 3.38 -5.63 3.89 held", "O 7.54 -3.88 4.47", "O 2.68 -4.83 5.11", "Si 7.24 -4.90 5.71", "O 5.77 -4.68 6.36", "O 8.37 -4.62 6.85", "Si 5.06 -3.77 7.51", "O 6.10 -2.62 8.00", "O 9.26 -6.14 8.81", "Si 3.37 -5.49 9.35", "O 5.82 -4.74 1.00 held", "H 5.52 -5.67 1.01 held", "O 3.86 -2.91 1.44 held", "H 2.95 -3.18 1.19 held", "O 7.37 -6.41 10.67", "O 7.49 -3.64 10.18", "H 7.09 -4.53 10.23", "Si 5.95 -8.59 2.10 held", "O 6.92 -7.45 2.70 held", "O 3.73 -0.06 3.29 held", "Si 2.46 -0.85 3.89 held", "O 6.65 0.92 4.52", "O 1.79 -0.03 5.13", "Si 6.36 -0.11 5.76", "O 4.91 0.16 6.46", "O 7.49 0.08 6.93", "Si 6.00 -8.48 7.58", "O 7.00 -7.33 8.17", "O 8.35 -1.58 8.87", "Si 2.41 -0.63 9.42", "O 4.90 0.03 1.00 held", "H 4.60 -0.89 1.01 held", "O 4.78 -7.69 1.44 held", "H 3.87 -7.96 1.19 held", "O 6.13 -1.29 10.29", "H 5.15 -1.40 10.29", "O 7.07 1.12 9.83", "H 6.64 0.26 10.09", "Si 0.43 -2.22 2.10 held", "O 1.40 -1.08 2.70 held", "O 8.33 -1.65 3.29 held", "Si 7.06 -2.45 3.89 held", "O 2.93 -2.29 4.49", "O 6.38 -1.61 5.12", "Si 2.63 -3.32 5.72", "O 1.15 -3.15 6.38", "O 3.74 -3.07 6.87", "Si 0.50 -2.26 7.57", "O 1.63 -1.23 8.12", "O 4.67 -4.62 8.84", "Si 6.98 -2.35 9.34", "O 1.22 -3.15 1.00 held", "H 0.92 -4.08 1.01 held", "O 7.54 0.27 1.44 held", "H 6.63 0.01 1.19 held", "O 2.43 -4.64 10.38", "H 1.67 -4.16 9.98", "O 3.03 -1.71 10.46", "Si 1.35 -7.00 2.10 held", "O 2.32 -5.86 2.70 held", "O 9.25 -6.43 3.29 held", "Si 7.98 -7.23 3.89 held", "O 3.88 -7.06 4.48", "O 7.29 -6.41 5.12", "Si 3.58 -8.08 5.72", "O 2.10 -7.85 6.36", "O 4.69 -7.82 6.88", "Si 1.42 -6.89 7.49", "O 2.49 -5.78 7.98", "O 3.70 0.19 8.86", "Si 8.08 -7.10 9.37", "O 2.14 -7.93 1.00 held", "H 1.84 -8.86 1.01 held", "O 8.46 -4.51 1.44 held", "H 7.55 -4.77 1.19 held", "O 1.34 0.32 10.23", "H 0.39 0.04 10.12", "O 4.02 -6.75 10.11", "H 3.55 -7.62 10.23", "Si 7.67 -6.47 12.34", "C 9.18 -5.42 12.68", "C 8.06 -8.22 12.89", "C 6.09 -5.80 13.10", "C 5.57 -6.41 14.42", "C 4.21 -5.82 14.82", "C 3.40 -6.65 15.81", "C 2.09 -5.96 16.19", "C 1.10 -6.85 16.95", "C -0.22 -6.15 17.28", "C -1.17 -7.00 18.11", "C -2.48 -6.29 18.46", "C -3.39 -7.11 19.38", "C -4.70 -6.42 19.72", "N -5.51 -7.25 20.62", "H 9.02 -4.37 12.37", "H 9.41 -5.44 13.76", "H 10.06 -5.79 12.14", "H 7.40 -8.99 12.45", "H 7.97 -8.29 13.99", "H 9.10 -8.48 12.63", "H 6.21 -4.71 13.22", "H 5.32 -5.93 12.33", "H 6.30 -6.27 15.24", "H 5.47 -7.51 14.29", "H 4.36 -4.80 15.22", "H 3.61 -5.70 13.90", "H 3.19 -7.64 15.36", "H 4.00 -6.86 16.72", "H 2.31 -5.06 16.79", "H 1.60 -5.60 15.26", "H 1.57 -7.20 17.89", "H 0.90 -7.77 16.36", "H -0.71 -5.85 16.33", "H 0.00 -5.21 17.82", "H -1.40 -7.94 17.57", "H -0.66 -7.30 19.05", "H -2.25 -5.32 18.94", "H -3.03 -6.04 17.53", "H -3.60 -8.09 18.91", "H -2.86 -7.34 20.32", "H -4.49 -5.47 20.24", "H -5.22 -6.15 18.77", "H -5.80 -8.12 20.16", "H -6.37 -6.77 20.89", "Si 2.81 -1.86 12.14", "C 2.79 -0.14 12.90", "C 4.27 -2.85 12.71", "C 1.19 -2.71 12.56", "C 0.79 -2.53 14.04", "C -0.57 -3.16 14.36", "C -1.16 -2.72 15.70", "C -2.62 -3.13 15.86", "C -3.31 -2.58 17.10", "C -4.80 -2.92 17.16", "C -5.52 -2.26 18.33", "C -7.02 -2.55 18.37", "C -7.73 -1.79 19.49", "C -9.24 -2.03 19.54", "N -9.85 -1.19 20.57", "H 3.17 -0.17 13.93", "H 3.41 0.57 12.33", "H 1.77 0.28 12.93", "H 4.31 -3.79 12.13", "H 4.18 -3.11 13.77", "H 5.23 -2.32 12.57", "H 0.38 -2.31 11.92", "H 1.27 -3.79 12.32", "H 0.73 -1.45 14.28", "H 1.57 -2.95 14.71", "H -1.27 -2.89 13.56", "H -0.49 -4.27 14.33", "H -0.55 -3.11 16.54", "H -1.09 -1.61 15.77", "H -3.17 -2.78 14.97", "H -2.70 -4.24 15.85", "H -3.20 -1.47 17.12", "H -2.80 -2.95 18.01", "H -4.92 -4.02 17.21", "H -5.28 -2.60 16.22", "H -5.06 -2.60 19.29", "H -5.36 -1.17 18.28", "H -7.47 -2.26 17.40", "H -7.19 -3.63 18.48", "H -7.29 -2.07 20.47", "H -7.55 -0.71 19.37", "H -9.68 -1.75 18.56", "H -9.43 -3.12 19.67", "H -9.46 -1.41 21.49", "H -10.86 -1.36 20.63"]}, "run_times": ["rev-vdW-DF2 relaxation of a molecule in VASP, with the learned potential PET-MAD-S choosing the steps, 4 runs (54 atoms): 467 to 802 s each on 32 vCPUs (AMD EPYC).", "single points of a molecule in VASP, in rev-vdW-DF2, optB88-vdW, BEEF-vdW (54 atoms): 799 s on 32 vCPUs (AMD EPYC).", "single points of a molecule in VASP, in r²SCAN+rVV10 (54 atoms): 510 s on 32 vCPUs (AMD EPYC).", "rev-vdW-DF2 relaxation of a molecule in VASP, with the learned potential PET-MAD-S choosing the steps (10 atoms): 458 s on 8 vCPUs (AMD EPYC).", "single points of a molecule in VASP, in rev-vdW-DF2, optB88-vdW, BEEF-vdW (10 atoms): 708 s on 8 vCPUs (AMD EPYC).", "single points of a molecule in VASP, in r²SCAN+rVV10 (10 atoms): 599 s on 8 vCPUs (AMD EPYC).", "search over packings with the learned potential PET-MAD-S and D3, 3 runs (151 to 193 atoms): 1,249 to 1,337 s each on 32 vCPUs (AMD EPYC, Intel Xeon).", "rev-vdW-DF2 relaxation in VASP, with the learned potential PET-MAD-S choosing the steps, 16 runs (63 to 193 atoms): 649 to 2,913 s each on 32 vCPUs (AMD EPYC, Intel Xeon).", "single points in VASP, in rev-vdW-DF2, optB88-vdW, BEEF-vdW, 6 runs (63 to 193 atoms): 587 to 1,732 s each on 32 vCPUs (AMD EPYC, Intel Xeon).", "single points in VASP, in r²SCAN+rVV10, 6 runs (63 to 193 atoms): 601 to 1,713 s each on 32 vCPUs (AMD EPYC, Intel Xeon).", "single points in VASP, in rev-vdW-DF2, with spin, 3 runs (151 to 193 atoms): 605 to 1,467 s each on 32 vCPUs (AMD EPYC, Intel Xeon)."]}